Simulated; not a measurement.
{"formula": "Sc5Pd2As", "space_group": "I4/mcm", "property": "orbital make-up of the electronic states", "method": {"name": "r²SCAN, with Löwdin's projections of the states", "program": "our DFT code", "known_error": "In our tests on 61 crystals, our DFT code and VASP agreed within 0.05 eV on a centre and 1 point on a share nine times in ten, but another choice of orbitals often changes a share by 10 to 60% of itself, and typically moves a centre by 0.1 eV, or by 0.3 for an early metal's d and 0.7 for a metal's p."}, "notes": ["Our DFT code projects the states on free atoms' orbitals, made orthogonal by Löwdin's method, and our own script averages over energy, so counts and shares are approximate.", "A shell's centre is the mean energy of the middle 80% of its filled states, over all its element's atoms, and its marks are the means around their 10% and 90% points. Its count includes its share of the bonds, so a formally empty shell has one too.", "Energies are from the Fermi level, and states are counted down to −12 eV, or −17 for Sc 3d, As 4s and As 4p. A shell may have gaps between its marks, so its centre is a mean and needn't be a level. Weight in a distant band can pull a mark far out, and the centre too.", "Densities of states are of both spins, and are converged to about 5%, except beside narrow peaks and in dips. Those at the Fermi level are averaged over about 0.1 eV, so beside a steep edge they take in its tail.", "The rest of the states lies in shells that aren't named, such as most elements' outer s, or in no orbital, as between the atoms. Most metals' empty p shells aren't projected on, so their neighbours' counts and shares take in part of that weight.", "The d shell of Sc is wide enough to take in part of the neighbours' states, so its weight in the filled states and at the Fermi level can be too high."], "structure": {"cell": {"a": 6.856, "c": 13.599}, "sites": [["Sc", "4c", 0, 0, 0], ["Sc", "16l", 0.1599, 0.6599, 0.1515], ["Pd", "8h", 0.3603, 0.8603, 0], ["As", "4a", 0, 0, 0.25]], "relaxed_in": "r²SCAN", "starting_structure": "a guess, made by putting other elements into a structure that a learned potential had relaxed, and scaling its cell"}, "values": {"filled_shells": {"Sc 3d": {"electrons_per_atom": 1.8, "centre_eV": -1.71, "lower_mark_eV": -4.4, "upper_mark_eV": -0.2}, "Pd 4d": {"electrons_per_atom": 9.3, "centre_eV": -3.84, "lower_mark_eV": -4.6, "upper_mark_eV": -2.9}, "As 4s": {"electrons_per_atom": 1.6, "centre_eV": -11.46, "lower_mark_eV": -11.6, "upper_mark_eV": -9.6}, "As 4p": {"electrons_per_atom": 4.1, "centre_eV": -3.55, "lower_mark_eV": -4.8, "upper_mark_eV": -1.9}}, "states_at_the_fermi_level_per_eV_per_atom": 0.71, "mean_states_per_eV_per_atom_in_ranges_from_the_fermi_level": {"−1.5 to 0 eV": 0.65, "−0.3 to 0 eV": 0.66, "0 to 0.3 eV": 0.71, "0 to 1.5 eV": 1.13}, "shares_at_the_fermi_level_percent": {"Sc 3d": 74, "Pd 4d": 4, "As 4p": 2, "the rest": 21}, "states_at_the_fermi_level_per_eV_per_atom_of_its_element": {"Sc 3d": 0.83, "Pd 4d": 0.11, "As 4s": 0.018, "As 4p": 0.085}}, "ground_state": {"method": "r²SCAN", "program": "our DFT code", "energy_above_hull_meV_per_atom": 62, "magnetic_order": "none"}, "notes_on_the_results": {"notes": ["Within 1.5 eV of the Fermi level the density of states, per eV and atom and averaged over about 0.1 eV, is highest (1.53) at +1.00 eV. Within 1.5 eV of the Fermi level it is lowest (0.24) at −1.45 eV."]}, "run_times": {"this_property": ["Our DFT code, r²SCAN single point with density of states (16 atoms, 6×6×6 k-mesh, 11×11×11 k-mesh for the density of states): 23 s on 16 vCPUs (AMD EPYC)."]}}